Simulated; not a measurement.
{"formula": "Rb3ScSb2", "space_group": "Ibam", "property": "effective masses", "method": {"name": "r²SCAN+rVV10 without spin–orbit coupling or phonons, as the bare bands' conductivity masses, averaged over each edge's carriers at 300 K", "program": "The DFT code and BoltzTraP2 26.3.1", "known_error": "In our tests against HSE06 with spin–orbit coupling, r²SCAN's mean masses were 8% off for the electrons of 12 semiconductors and 13% off for the holes of nine, which were mostly too light."}, "notes": ["A carrier's mass is the harmonic mean over directions.", "The distance to the next band is the least at one k-point, among the states within 0.1 eV of the edge.", "A density-of-states mass gives the effective density of states at 300 K, and can lie under the conductivity mass where a band isn't parabolic.", "Spin–orbit coupling on its heavy atoms can change the masses markedly.", "The remaining notes are on the crystal's structure and ground state.", "Without spin–orbit coupling, a narrow gap in r²SCAN+rVV10 of a compound of Sb, Te, Hg or Tl can be too wide as well as too narrow."], "values": {"electron_mass_mₑ": 0.84, "electron_masses_by_direction_mₑ": {"along a": 0.63, "along b": 0.98, "along c": 1.1}, "electron_density_of_states_mass_mₑ": 0.74, "effective_density_of_conduction_states_at_300_K_per_cm3": 1.6e+19, "conduction_bottom_at": "Γ", "distance_to_the_next_conduction_band_eV": 0.26, "hole_mass_mₑ": 0.87, "hole_masses_by_direction_mₑ": {"along c": 0.43, "along a": 0.94, "along b": 21}, "hole_density_of_states_mass_mₑ": 1.5, "effective_density_of_valence_states_at_300_K_per_cm3": 4.7e+19, "valence_top_at": "Γ", "distance_to_the_next_valence_band_eV": 0.49}, "structure": {"cell": {"a": 8.652, "b": 16.106, "c": 7.367}, "sites": [["Rb", "4a", 0, 0, 0.25], ["Rb", "8j", 0.2131, 0.318, 0], ["Sc", "4b", 0.5, 0, 0.25], ["Sb", "8j", 0.1855, 0.5957, 0]], "relaxed_in": "r²SCAN+rVV10", "starting_structure": "a guess, made by putting other elements into another crystal's structure, and relaxing or resizing it with learned potentials"}, "ground_state": {"method": "r²SCAN+rVV10", "program": "dft", "energy_above_hull_meV_per_atom": 0, "magnetic_order": "none"}, "run_times": {"this_property": ["r²SCAN+rVV10 single point with band energies, 6 runs (12 atoms, 3×3×3 k-mesh): from 7 s (bands at 26 k-points) to 33 s (bands at 320 k-points) on 16 vCPUs (Intel Xeon), summing to 1.9 min.", "BoltzTraP2, band interpolation and Boltzmann transport (12 atoms, 5 bands, 344 irreducible k-points): 7 s on 4 vCPUs (Intel Xeon).", "Together these used 30 vCPU-minutes."]}}